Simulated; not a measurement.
{"formula": "Ba3AgGa2", "space_group": "Cmmm", "property": "orbital make-up of the electronic states", "method": {"name": "r²SCAN, with Löwdin's projections of the states", "program": "our DFT code", "known_error": "In our tests on 61 crystals, our DFT code and VASP agreed within 0.05 eV on a centre and 1 point on a share nine times in ten, but another choice of orbitals often changes a share by 10 to 60% of itself, and typically moves a centre by 0.1 eV, or by 0.3 for an early metal's d and 0.7 for a metal's p."}, "notes": ["Our DFT code projects the states on free atoms' orbitals, made orthogonal by Löwdin's method, and our own script averages over energy, so counts and shares are approximate.", "A shell's centre is the mean energy of the middle 80% of its filled states, over all its element's atoms, and its marks are the means around their 10% and 90% points. Its count includes its share of the bonds, so a formally empty shell has one too.", "Energies are from the Fermi level, and states are counted down to −12 eV, or −17 for Ba 5p, Ga 4s and Ga 4p. A shell may have gaps between its marks, so its centre is a mean and needn't be a level. Weight in a distant band can pull a mark far out, and the centre too.", "Densities of states are of both spins, and are converged to about 5%, except beside narrow peaks and in dips. Those at the Fermi level are averaged over about 0.1 eV, so beside a steep edge they take in its tail.", "The rest of the states lies in shells that aren't named, such as most elements' outer s, or in no orbital, as between the atoms. Most metals' empty p shells aren't projected on, so their neighbours' counts and shares take in part of that weight.", "The empty d shell of Ba is projected on for the shares, and not for the counts.", "The d shell of Ba is wide enough to take in part of the neighbours' states, so its weight at the Fermi level can be too high.", "These states are calculated without spin–orbit coupling, which would split Ba 5p."], "values": {"filled_shells": {"Ba 5p": {"electrons_per_atom": 6.0, "centre_eV": -14.04, "lower_mark_eV": -14.4, "upper_mark_eV": -13.7}, "Ag 4d": {"electrons_per_atom": 9.9, "centre_eV": -4.85, "lower_mark_eV": -5.0, "upper_mark_eV": -4.7}, "Ga 4s": {"electrons_per_atom": 1.7, "centre_eV": -5.55, "lower_mark_eV": -6.2, "upper_mark_eV": -4.2}, "Ga 4p": {"electrons_per_atom": 2.7, "centre_eV": -0.97, "lower_mark_eV": -4.9, "upper_mark_eV": -0.3}}, "states_at_the_fermi_level_per_eV_per_atom": 0.49, "mean_states_per_eV_per_atom_in_ranges_from_the_fermi_level": {"−1.5 to 0 eV": 0.73, "−0.3 to 0 eV": 0.64, "0 to 0.3 eV": 0.51, "0 to 1.5 eV": 0.69}, "shares_at_the_fermi_level_percent": {"Ba 5d": 48, "Ga 4p": 34, "Ga 4s": 2, "Ag 4d": 1, "the rest": 14}, "states_at_the_fermi_level_per_eV_per_atom_of_its_element": {"Ba 5d": 0.47, "Ag 4d": 0.017, "Ga 4s": 0.034, "Ga 4p": 0.51}}, "structure": {"cell": {"a": 5.704, "b": 17.29, "c": 4.122}, "sites": [["Ba", "2a", 0, 0, 0], ["Ba", "4i", 0, 0.3369, 0], ["Ag", "2c", 0.5, 0, 0.5], ["Ga", "4j", 0, 0.1774, 0.5]], "relaxed_in": "r²SCAN", "starting_structure": "a guess, made by putting other elements into a known structure and scaling its cell"}, "ground_state": {"method": "r²SCAN", "program": "our DFT code", "energy_above_hull_meV_per_atom": 94, "magnetic_order": "none"}, "notes_on_the_results": {"notes": ["Within 1.5 eV of the Fermi level the density of states, per eV and atom and averaged over about 0.1 eV, is highest (1.06) at −0.90 eV. It stays above half of that from −1.33 to −0.08 eV. Within 1.5 eV of the Fermi level it is lowest (0.33) at the lower end of that range."]}, "run_times": {"this_property": ["Our DFT code, r²SCAN single point with density of states, 2 runs (6 atoms, 441 k-points, 2,304-point k-mesh for the density of states): 24 to 26 s each on 16 vCPUs (AMD EPYC).", "Of these, the runs added for the analysis of the shells (methods run: r²SCAN) used 6.9 vCPU-minutes.", "Of these, the runs added for the analysis of the Fermi level (methods run: r²SCAN) used 6.4 vCPU-minutes.", "A calculation may also rest on runs that weren't added for it."]}}